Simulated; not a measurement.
{"series": "The (103)[010] symmetric tilt boundary in C11b crystals", "what_changes": "the crystal", "about": "These values are gathered from the members' own records, and the series may have further members that aren't given here. A pair of members is compared in the methods that have both. The methods disagree on it if two put it in opposite orders, each by more than any stated margin, and it's otherwise too close to tell if one is within that margin. Signs are counted likewise. A percentage is null where the mean size is within the margin. Agreement between methods doesn't show that they're right.", "quantities": [{"quantity": "the boundary's energy, in J/m²", "methods_and_checks": ["DFT at 0 K in the DFT code, on the lowest form that a search with potentials found, but for any that was set aside. r²SCAN relaxed it, and PBEsol and RPBE are single points, scaled to their own bulk volumes. The boundary has the crystal's own composition. The parted faces keep the boundary's repeat, with no larger reconstruction, and may keep part of the boundary. A larger repeat or a further search may find a weaker cut. Our energies of conducting compounds' boundaries have no lab check, as we found no usable measurement."], "members": [{"member": "MoSi2", "r²SCAN": 0.788, "PBEsol": 0.746, "RPBE": 0.711}, {"member": "WSi2", "r²SCAN": 0.89, "PBEsol": 0.827, "RPBE": 0.787}], "agreement": {"margin": 0.02, "all methods": {"on_each_member's_sign": {"agree": 2, "disagree": 0}, "on_each_pair's_order": {"agree": 1, "disagree": 0}}, "PBEsol against r²SCAN": {"on_each_member's_sign": {"agree": 2, "disagree": 0}, "on_each_pair's_order": {"agree": 1, "disagree": 0}, "mean_difference": -0.0525, "mean_absolute_difference_as_percent_of_the_mean_size": 6.3, "mean_absolute_difference_in_changes_between_members_as_percent_of_their_mean_size": 20.6}, "RPBE against r²SCAN": {"on_each_member's_sign": {"agree": 2, "disagree": 0}, "on_each_pair's_order": {"agree": 1, "disagree": 0}, "mean_difference": -0.09, "mean_absolute_difference_as_percent_of_the_mean_size": 10.7, "mean_absolute_difference_in_changes_between_members_as_percent_of_their_mean_size": 25.5}}}, {"quantity": "the work of separation, in J/m²", "methods_and_checks": ["DFT at 0 K in the DFT code, on the lowest form that a search with potentials found, but for any that was set aside. r²SCAN relaxed it, and PBEsol and RPBE are single points, scaled to their own bulk volumes. The boundary has the crystal's own composition. The parted faces keep the boundary's repeat, with no larger reconstruction, and may keep part of the boundary. A larger repeat or a further search may find a weaker cut. Our energies of conducting compounds' boundaries have no lab check, as we found no usable measurement."], "members": [{"member": "MoSi2", "r²SCAN": 4.03, "PBEsol": 4.33, "RPBE": 3.44}, {"member": "WSi2", "r²SCAN": 4.23, "PBEsol": 4.49, "RPBE": 3.61}], "agreement": {"margin": 0.04, "all methods": {"on_each_member's_sign": {"agree": 2, "disagree": 0}, "on_each_pair's_order": {"agree": 1, "disagree": 0}}, "PBEsol against r²SCAN": {"on_each_member's_sign": {"agree": 2, "disagree": 0}, "on_each_pair's_order": {"agree": 1, "disagree": 0}, "mean_difference": 0.28, "mean_absolute_difference_as_percent_of_the_mean_size": 6.8, "mean_absolute_difference_in_changes_between_members_as_percent_of_their_mean_size": 20.0}, "RPBE against r²SCAN": {"on_each_member's_sign": {"agree": 2, "disagree": 0}, "on_each_pair's_order": {"agree": 1, "disagree": 0}, "mean_difference": -0.605, "mean_absolute_difference_as_percent_of_the_mean_size": 14.6, "mean_absolute_difference_in_changes_between_members_as_percent_of_their_mean_size": 15.0}}}, {"quantity": "the excess volume, in Å³/Å²", "methods_and_checks": ["DFT at 0 K in the DFT code, on the lowest form that a search with potentials found, but for any that was set aside. r²SCAN relaxed it, and PBEsol and RPBE are single points, scaled to their own bulk volumes. The boundary has the crystal's own composition. The parted faces keep the boundary's repeat, with no larger reconstruction, and may keep part of the boundary. A larger repeat or a further search may find a weaker cut. Our energies of conducting compounds' boundaries have no lab check, as we found no usable measurement."], "members": [{"member": "MoSi2", "r²SCAN": 0.0}, {"member": "WSi2", "r²SCAN": 0.02}]}]}